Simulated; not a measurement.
{"subject": "Diffusion of Al's own atoms along the coincidence interface of Al(111) with Al2-terminated α-Al2O3(0001)", "series": ["Solutes and the host's own atoms diffusing along the coincidence interface of Al(111) with Al2-terminated α-Al2O3(0001), in which the moving element changes", "Diffusion of the host's own atoms along interfaces of Al (fcc), in which the liner or cap changes"], "method": "Plane-wave PAW r²SCAN, at a cutoff of 540 eV, with no spin–orbit coupling, zero-point energy, tunnelling or entropy. The periodic cell has 160 sites and one defect, 9.8 Å from its images. Its size is fixed, as are the atoms at its second interface, 13.8 Å away through the Al and 11.1 Å on the other side. The perfect crystal's cell has 108 sites, and meshes that are about as dense. A learned potential proposed the defect's forms and the hops between them, some of several atoms at once, from 4.5 Å into the Al, where heights are negative, to 1.0 Å beyond the interface. Any Al site of the Al2O3 in that zone counted as the wire's do. An optimiser of ours then relaxed on r²SCAN's forces the forms that might be lowest, and the forms and saddles of the lowest routes, aiming at 0.03 eV/Å, on 6 k-points and with a Gaussian smearing of 0.25 eV. Those runs had no spin. Hops in which atoms pass from site to site in a ring round the cell were left out. Each relaxed hop was traced from end to end, in steps that move no atom by more than about 1 Å, so a short one may have no points but its ends and its top. No frequencies were calculated. Each energy is a single point on 31 k-points, with a search for lower electronic states, extrapolated from a smearing of 0.15 eV. There the program solves a few k-points and interpolates to the rest, and the search's trials take a coarser mesh. The other methods are such single points on r²SCAN's deciding structures, on 31 k-points, scaled to their own volume of Al: PBEsol (510 eV, lengths × 1.0048) and RPBE (510 eV, lengths × 1.0177). Lengths, charges and moments are r²SCAN's. A route is a chain of hops that carries the defect on without end, at least partly along the named direction, and its migration barrier is its highest point over that defect's lowest form. An activation energy adds the cost of forming that defect, with the host's atoms taken from or given to the perfect crystal.", "known_errors": "In random cases without a gap, a second search, twice as hard and on another potential, changed the easiest direction's value by 0.03 eV on average (2% of the mean value), and by over 0.1 eV in 4 of 32, and the other direction's by 0.02 eV on average (1% of the mean value), and by over 0.1 eV in 3 of 32. In tests, mostly of metals' grain boundaries, a new search in a cell of about twice the area changed the easiest direction's value by 0.15 eV on average (8% of the mean value), and by over 0.1 eV in 7 of 12, and the other direction's by 0.13 eV on average (6% of the mean value), and by over 0.1 eV in 3 of 11. One ordered boundary or interface at 0 K isn't a real one, which is more disordered and has many routes.", "lab_check": "This sort missed its lab check, of activation energies along wires' interfaces. Differences between liners or caps were off by 0.39 eV, or 128% of their measured size. Real liners and caps are often amorphous, and ours are crystals.", "clean_interface": {"method": "r²SCAN", "surface_cells_of_wire_and_partner": [3, 1], "angle_between_their_shortest_lattice_vectors_deg": 30.0, "wire_strain_percent": 0, "partner_principal_strains_percent": [2.8, 2.8], "wire_thickness_A": 13.8, "partner_thickness_A": 11.2, "wire_atoms_in_a_full_layer": 12, "wire_atoms_added_at_the_interface": 0, "wires_outer_layers": [{"atoms": 12, "spacing_from_the_partners_first_layer_A": 2.05}], "pairs_across_the_interface": {"Al-Al": {"shortest_A": 2.65, "within_2.9_A": {"pairs_per_nm2": 28.9, "mean_A": 2.76}}, "Al-O": {"shortest_A": 3.69}}, "work_of_parting_one_layer_within_the_wire_J_m2": 1.67, "found_by": "learned potentials' searches over translations and the number of the wire's atoms, with the lowest forms relaxed in r²SCAN. The orientation and termination were chosen, and the interface was kept sharp."}, "in_the_perfect_crystal": [{"defect": "the Al vacancy", "searched": {"PET-MAD": {"starts": 5, "forms": 1, "paths": 1}, "r²SCAN": {"forms": 1, "paths": 1}}, "forms": [{"form": "A", "emptiest_Al_site_before_it_was_emptied": {"neighbours_A": {"Al": [2.82, 2.82, 2.82, 2.82, 2.82, 2.82, 2.82, 2.82, 2.82, 2.82, 2.82, 2.82]}, "next_atom_beyond_those_A": 3.99, "Voronoi_volume_A3": 15.9}, "nearest_atom_to_that_site_now_A": 2.78, "over_the_lowest_form_eV": {"r²SCAN": 0.0}}], "formation_energy_eV": {"r²SCAN": 0.74, "PBEsol": 0.76, "RPBE": 0.65}, "main_hops": [{"hop": 1, "between_forms": ["A", "A"], "atoms_that_move_A": [["Al", 2.74]], "Al_at_the_top": {"neighbours_A": {"Al": [2.58, 2.59, 2.59, 2.59, 3.06, 3.06, 3.06, 3.06]}, "next_atom_beyond_those_A": 3.7, "Voronoi_volume_A3": 19.9}, "top_over_its_two_ends_eV": {"r²SCAN": [0.78, 0.78]}, "top_over_the_lowest_form_eV": {"r²SCAN": 0.78}}], "lowest_route_in_any_direction": {"hops_in_a_repeat": 1, "repeat_A": 2.83, "highest_hop": 1, "migration_barrier_eV": {"r²SCAN": 0.78, "PBEsol": 0.63, "RPBE": 0.6}}}, {"defect": "the Al interstitial", "searched": {"PET-MAD": {"starts": 32, "forms": 1, "paths": 62}, "r²SCAN": {"forms": 1, "paths": 1, "further_tops_looked_at": 1}}, "forms": [{"form": "A", "Al_atom_farthest_off_a_site": {"neighbours_A": {"Al": [2.35, 2.48, 2.49, 2.49, 2.49, 2.78, 2.93, 2.93, 2.94, 2.95]}, "next_atom_beyond_those_A": 4.03, "Voronoi_volume_A3": 14.0, "from_the_nearest_Al_site_A": 1.18}, "host_atoms_well_off_their_sites": 2, "over_the_lowest_form_eV": {"r²SCAN": 0.0}}], "formation_energy_eV": {"r²SCAN": 3.59, "PBEsol": 3.03, "RPBE": 2.84}, "main_hops": [{"hop": 1, "between_forms": ["A", "A"], "atoms_that_move_A": [["Al", 1.16], ["Al", 0.9], ["Al", 0.9]], "Al_at_the_top": {"neighbours_A": {"Al": [2.39, 2.39, 2.47, 2.47, 2.58, 2.58, 2.87, 2.88]}, "next_atom_beyond_those_A": 3.49, "Voronoi_volume_A3": 14.0}, "top_over_its_two_ends_eV": {"r²SCAN": [0.14, 0.14]}, "top_over_the_lowest_form_eV": {"r²SCAN": 0.14}}], "lowest_route_in_any_direction": {"hops_in_a_repeat": 2, "repeat_A": 3.99, "highest_hop": 1, "migration_barrier_eV": {"r²SCAN": 0.14, "PBEsol": 0.11, "RPBE": 0.11}}}], "at_the_interface": [{"defect": "the Al vacancy", "searched": {"PET-MAD": {"starts": 10, "forms": 2, "paths": 10}, "r²SCAN": {"forms": 2, "paths": 2, "further_tops_looked_at": 1}}, "forms": [{"form": "A", "emptiest_Al_site_before_it_was_emptied": {"height_A": -1.02, "neighbours_A": {"Al": [2.65, 2.78, 2.78, 2.8, 2.8, 2.8, 2.83, 2.84, 2.88, 2.9, 2.9]}, "next_atom_beyond_those_A": 3.69, "Voronoi_volume_A3": 16.8}, "nearest_atom_to_that_site_now_A": 2.64, "over_the_lowest_form_eV": {"r²SCAN": 0.0}}, {"form": "B", "emptiest_Al_site_before_it_was_emptied": {"height_A": -3.33, "neighbours_A": {"Al": [2.8, 2.81, 2.81, 2.81, 2.82, 2.82, 2.83, 2.83, 2.83, 2.83, 2.83, 2.84]}, "next_atom_beyond_those_A": 3.97, "Voronoi_volume_A3": 15.9}, "nearest_atom_to_that_site_now_A": 2.76, "over_the_lowest_form_eV": {"r²SCAN": 0.03}}], "formation_energy_eV": {"r²SCAN": 0.81, "PBEsol": 0.8, "RPBE": 0.68}, "main_hops": [{"hop": 1, "between_forms": ["A", "A"], "atoms_that_move_A": [["Al", 2.73]], "Al_at_the_top": {"height_A": -0.63, "neighbours_A": {"Al": [2.6, 2.64, 2.68, 2.72, 2.8, 3.0, 3.26], "O": [3.14]}, "next_atom_beyond_those_A": 3.41, "Voronoi_volume_A3": 20.2}, "top_over_its_two_ends_eV": {"r²SCAN": [0.5, 0.5]}, "top_over_the_lowest_form_eV": {"r²SCAN": 0.5}}, {"hop": 2, "between_forms": ["A", "A"], "atoms_that_move_A": [["Al", 2.57]], "Al_at_the_top": {"height_A": -0.89, "neighbours_A": {"Al": [2.55, 2.57, 2.61, 2.64, 2.77, 3.01, 3.17]}, "next_atom_beyond_those_A": 3.38, "Voronoi_volume_A3": 20.3}, "top_over_its_two_ends_eV": {"r²SCAN": [0.55, 0.55]}, "top_over_the_lowest_form_eV": {"r²SCAN": 0.55}}], "lowest_route_along_[-101]": {"hops_in_a_repeat": 2, "repeat_A": {"[-101]": 4.24, "[1-21]": 2.45}, "highest_hop": 2, "migration_barrier_eV": {"r²SCAN": 0.55, "PBEsol": 0.45, "RPBE": 0.43}}, "lowest_route_along_[1-21]": {"hops_in_a_repeat": 2, "repeat_A": {"[-101]": 4.24, "[1-21]": 2.45}, "highest_hop": 2, "migration_barrier_eV": {"r²SCAN": 0.55, "PBEsol": 0.45, "RPBE": 0.43}}}, {"defect": "the Al interstitial", "searched": {"PET-MAD": {"starts": 63, "forms": 5, "paths": 61}, "r²SCAN": {"forms": 4, "paths": 3, "further_tops_looked_at": 1}}, "forms": [{"form": "A", "Al_atom_farthest_off_a_site": {"height_A": 0.41, "neighbours_A": {"Al": [2.48, 2.48, 2.48, 2.83, 2.89, 2.89, 2.89, 2.98, 2.98, 2.99], "O": [2.62, 2.62, 2.63]}, "next_atom_beyond_those_A": 3.55, "Voronoi_volume_A3": 14.3, "from_the_nearest_Al_site_A": 2.15}, "host_atoms_well_off_their_sites": 1, "over_the_lowest_form_eV": {"r²SCAN": 0.0}}, {"form": "B", "Al_atom_farthest_off_a_site": {"height_A": 0.6, "neighbours_A": {"O": [1.79]}, "next_atom_beyond_those_A": 2.46, "Voronoi_volume_A3": 14.3, "from_the_nearest_Al_site_A": 1.64}, "host_atoms_well_off_their_sites": 2, "over_the_lowest_form_eV": {"r²SCAN": 0.29}}, {"form": "C", "Al_atom_farthest_off_a_site": {"height_A": -4.76, "neighbours_A": {"Al": [2.36, 2.46, 2.47, 2.49, 2.51, 2.73, 2.85, 2.91, 2.99]}, "next_atom_beyond_those_A": 3.17, "Voronoi_volume_A3": 14.0, "from_the_nearest_Al_site_A": 1.27}, "host_atoms_well_off_their_sites": 2, "over_the_lowest_form_eV": {"r²SCAN": 1.17}}, {"form": "D", "Al_atom_farthest_off_a_site": {"height_A": -4.08, "neighbours_A": {"Al": [2.35, 2.47, 2.48, 2.48, 2.5, 2.72, 2.87, 2.95, 2.98, 3.01]}, "next_atom_beyond_those_A": 3.96, "Voronoi_volume_A3": 13.9, "from_the_nearest_Al_site_A": 1.22}, "host_atoms_well_off_their_sites": 2, "over_the_lowest_form_eV": {"r²SCAN": 1.22}}], "formation_energy_eV": {"r²SCAN": 2.35, "PBEsol": 1.9, "RPBE": 2.0}, "main_hops": [{"hop": 1, "between_forms": ["A", "B"], "atoms_that_move_A": [["Al", 1.61], ["Al", 1.36]], "Al_at_the_top": {"height_A": 0.59, "neighbours_A": {"O": [1.8]}, "next_atom_beyond_those_A": 2.43, "Voronoi_volume_A3": 14.3}, "top": "Its higher end, as no barrier was found between the two.", "top_over_its_two_ends_eV": {"r²SCAN": [0.29, 0.0]}, "top_over_the_lowest_form_eV": {"r²SCAN": 0.29}}, {"hop": 2, "between_forms": ["B", "A"], "atoms_that_move_A": [["Al", 1.64], ["Al", 1.4]], "Al_at_the_top": {"height_A": 0.62, "neighbours_A": {"O": [1.78]}, "next_atom_beyond_those_A": 2.45, "Voronoi_volume_A3": 14.6}, "top_over_its_two_ends_eV": {"r²SCAN": [0.02, 0.31]}, "top_over_the_lowest_form_eV": {"r²SCAN": 0.31}}], "lowest_route_along_[-101]": {"hops_in_a_repeat": 2, "repeat_A": {"[-101]": 4.24, "[1-21]": 2.45}, "highest_hop": 2, "migration_barrier_eV": {"r²SCAN": 0.31, "PBEsol": 0.45, "RPBE": 0.2}}, "lowest_route_along_[1-21]": {"hops_in_a_repeat": 2, "repeat_A": {"[-101]": 4.24, "[1-21]": 2.45}, "highest_hop": 2, "migration_barrier_eV": {"r²SCAN": 0.31, "PBEsol": 0.45, "RPBE": 0.2}}}], "no_result": "These searches give no activation energy along the interface.", "run_times": ["search for forms and paths on the learned potential PET-MAD, 2 runs (159 to 161 atoms): 344 to 1,958 s each on 16 vCPUs (AMD EPYC).", "r²SCAN relaxations of forms, paths and saddles in the DFT code, 15 runs (107 to 161 atoms): 132 to 3,634 s each on 8 vCPUs (AMD EPYC, AMD EPYC 9755, Intel Xeon).", "search for forms and paths on the learned potential PET-MAD, 11 runs (107 to 161 atoms): 2 to 695 s each on 8 vCPUs (AMD EPYC, Intel Xeon).", "r²SCAN single point, with a search for lower electronic states, in the DFT code, 10 runs (159 to 161 atoms): 167 to 546 s each on 16 vCPUs (AMD EPYC, AMD EPYC 9755, Intel Xeon).", "PBEsol stresses of the perfect crystal, for its lattice, in the DFT code (1 atoms): 4 s on 16 vCPUs (AMD EPYC).", "PBEsol single point, with a search for lower electronic states, in the DFT code, 7 runs (159 to 161 atoms): 122 to 400 s each on 16 vCPUs (AMD EPYC, Intel Xeon).", "RPBE stresses of the perfect crystal, for its lattice, in the DFT code (1 atoms): 4 s on 16 vCPUs (AMD EPYC).", "RPBE single point, with a search for lower electronic states, in the DFT code, 7 runs (159 to 161 atoms): 116 to 206 s each on 16 vCPUs (AMD EPYC, Intel Xeon).", "PBEsol single point, with a search for lower electronic states, in the DFT code, 5 runs (107 to 160 atoms): 11 to 14 s each on one H200.", "RPBE single point, with a search for lower electronic states, in the DFT code, 5 runs (107 to 160 atoms): 11 to 16 s each on one H200.", "r²SCAN single point, with a search for lower electronic states, in the DFT code, 4 runs (107 to 109 atoms): 12 to 21 s each on one H200.", "r²SCAN single point, with a search for lower electronic states, in the DFT code (108 atoms): 136 s on 8 vCPUs (AMD EPYC).", "PBEsol single point, with a search for lower electronic states, in the DFT code (108 atoms): 65 s on 8 vCPUs (AMD EPYC).", "RPBE single point, with a search for lower electronic states, in the DFT code (108 atoms): 82 s on 8 vCPUs (AMD EPYC)."]}